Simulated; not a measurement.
{"subject": "Diffusion of In along the Σ3 (111)[1-10] symmetric tilt boundary of Cu (fcc)", "series": ["Solutes and the host's own atoms diffusing along the Σ3 (111)[1-10] symmetric tilt boundary of Cu (fcc), in which the moving element changes", "Diffusion of In along grain boundaries of Cu (fcc), in which the boundary changes", "Diffusion of In along the Σ3 (111)[1-10] symmetric tilt boundary of metals, in which the host changes"], "method": "Plane-wave PAW r²SCAN, at a cutoff of 450 eV, with no spin–orbit coupling, zero-point energy, tunnelling or entropy. The periodic cell has 144 sites and one defect, 8.8 Å from its images. Its size is fixed, as are the atoms at its second boundary, 12.4 Å away. The perfect crystal's cell has 108 sites, and meshes that are about as dense. A learned potential proposed the defect's forms and the hops between them, some of several atoms at once, within about 4.5 Å of the boundary. An optimiser of ours then relaxed on r²SCAN's forces the forms that might be lowest, and the forms and saddles of the lowest routes, aiming at 0.03 eV/Å, on 6 k-points and with a Gaussian smearing of 0.25 eV. Those runs had no spin. Hops in which atoms pass from site to site in a ring round the cell were left out. Each relaxed hop was traced from end to end, in steps that move no atom by more than about 1 Å, so a short one may have no points but its ends and its top. No frequencies were calculated. Each energy is a single point on 35 k-points, with a search for lower electronic states, extrapolated from a smearing of 0.15 eV. There the program solves a few k-points and interpolates to the rest, and the search's trials take a coarser mesh. The other methods are such single points on r²SCAN's deciding structures, on 35 k-points, scaled to their own volume of Cu: PBEsol (360 eV, lengths × 0.9964) and RPBE (360 eV, lengths × 1.0269). Lengths, charges and moments are r²SCAN's. A route is a chain of hops that carries In on without end, at least partly along the named direction, and its migration barrier is its highest point over that defect's lowest form. A guest and its vacancy or extra atom travel together, within about half the cell's width, so routes on which they part are left out. Each activation energy counts from the lowest state in its own cell, so where the boundary binds the mover it can have a higher one than the crystal and still carry more. An activation energy adds the cost of forming that defect from the lowest state of In in the same cell, with the host's atoms taken from or given to the perfect crystal.", "known_errors": "In random cases without a gap, a second search, twice as hard and on another potential, changed the easiest direction's value by 0.03 eV on average (2% of the mean value), and by over 0.1 eV in 4 of 32, and the other direction's by 0.02 eV on average (1% of the mean value), and by over 0.1 eV in 3 of 32. In tests, mostly of metals' grain boundaries, a new search in a cell of about twice the area changed the easiest direction's value by 0.15 eV on average (8% of the mean value), and by over 0.1 eV in 7 of 12, and the other direction's by 0.13 eV on average (6% of the mean value), and by over 0.1 eV in 3 of 11. One ordered boundary or interface at 0 K isn't a real one, which is more disordered and has many routes.", "lab_check": "This sort missed its lab check, of activation energies in metals. Differences between guests in one metal were off by 0.41 eV, or 148% of their measured size. Differences between metals' self-diffusion were off by 0.50 eV, or 54% of their measured size. Most guests' measurements are of the triple product, which includes segregation, and were compared with the route's top over the guest in the perfect crystal. The median of three of our higher-energy boundaries stood for a polycrystal. Each was taken in its easiest direction, though a real polycrystal needs the harder ones too.", "clean_boundary": {"method": "r²SCAN", "crystal": "fcc", "sigma": 3, "disorientation_deg": 60.0, "energy_J_m2": 0.024, "excess_volume_A": -0.0, "work_of_separation_J_m2": 3.15, "roomiest_hole_radius_A": 1.79, "roomiest_hole_radius_in_the_bulk_A": 1.79, "repeat_in_coincidence_cells": 1, "found_by": "A search of 3,379 trials on interatomic potentials, ranked by the learned PET-MAD, varied the grains' slide, the boundary's number of atoms and its repeat, at the crystal's composition. r²SCAN relaxed the lowest candidates, and this is the lowest of those that ended soundly, or the simplest that ties with it."}, "in_the_perfect_crystal": [{"defect": "In on a site", "searched": {"PET-MAD": {"starts": 5, "forms": 1}, "r²SCAN": {"forms": 1}}, "forms": [{"form": "A", "In": {"neighbours_A": {"Cu": [2.61, 2.61, 2.61, 2.61, 2.61, 2.62, 2.62, 2.62, 2.62, 2.62, 2.62, 2.62]}, "next_atom_beyond_those_A": 3.58, "Voronoi_volume_A3": 12.6, "from_the_nearest_Cu_site_A": 0.0, "Bader_charge_e": 0.42}, "over_the_lowest_form_eV": {"r²SCAN": 0.0}}], "lowest_form_over_the_lowest_state_of_In_here_eV": {"r²SCAN": 0.0, "PBEsol": 0.0, "RPBE": 0.0}}, {"defect": "In in place of Cu, with one Cu vacancy", "searched": {"PET-MAD": {"starts": 20, "forms": 5, "paths": 9}, "r²SCAN": {"forms": 2, "paths": 2, "further_tops_looked_at": 1}}, "forms": [{"form": "A", "In": {"neighbours_A": {"Cu": [2.56, 2.56, 2.56, 2.56, 2.61, 2.61, 2.69, 2.69, 2.69, 2.69, 2.76]}, "next_atom_beyond_those_A": 3.38, "Voronoi_volume_A3": 14.1, "from_the_nearest_Cu_site_A": 0.22, "Bader_charge_e": 0.43}, "emptiest_Cu_site_before_it_was_emptied": {"neighbours_A": {"Cu": [2.53, 2.53, 2.53, 2.53, 2.53, 2.53, 2.53, 2.53, 2.53, 2.53, 2.53, 2.53]}, "next_atom_beyond_those_A": 3.58, "Voronoi_volume_A3": 11.4}, "nearest_atom_to_that_site_now_A": 2.31, "In_to_that_A": 2.31, "over_the_lowest_form_eV": {"r²SCAN": 0.0}}, {"form": "B", "In": {"neighbours_A": {"Cu": [2.61, 2.61, 2.61, 2.61, 2.61, 2.62, 2.62, 2.62, 2.62, 2.62, 2.62, 2.62]}, "next_atom_beyond_those_A": 3.56, "Voronoi_volume_A3": 12.7, "from_the_nearest_Cu_site_A": 0.02, "Bader_charge_e": 0.42}, "emptiest_Cu_site_before_it_was_emptied": {"neighbours_A": {"Cu": [2.53, 2.53, 2.53, 2.53, 2.53, 2.53, 2.53, 2.53, 2.53, 2.53, 2.53, 2.53]}, "next_atom_beyond_those_A": 3.58, "Voronoi_volume_A3": 11.4}, "nearest_atom_to_that_site_now_A": 2.43, "In_to_that_A": 4.36, "over_the_lowest_form_eV": {"r²SCAN": 0.29}}], "lowest_form_over_the_lowest_state_of_In_here_eV": {"r²SCAN": 0.86, "PBEsol": 0.96, "RPBE": 0.75}, "main_hops": [{"hop": 1, "between_forms": ["A", "A"], "atoms_that_move_A": [["In", 2.09]], "In_at_the_top": {"neighbours_A": {"Cu": [2.46, 2.46, 2.46, 2.46, 2.78, 2.79, 2.79, 2.79]}, "next_atom_beyond_those_A": 3.32, "Voronoi_volume_A3": 15.6, "Bader_charge_e": 0.5}, "top_over_its_two_ends_eV": {"r²SCAN": [0.43, 0.43]}, "top_over_the_lowest_form_eV": {"r²SCAN": 0.43}}, {"hop": 2, "between_forms": ["A", "B"], "atoms_that_move_A": [["Cu", 2.42]], "Cu_at_the_top": {"neighbours_A": {"Cu": [2.34, 2.34, 2.34, 2.35]}, "next_atom_beyond_those_A": 2.74, "Voronoi_volume_A3": 14.5, "Bader_charge_e": 0.07}, "top_over_its_two_ends_eV": {"r²SCAN": [0.83, 0.54]}, "top_over_the_lowest_form_eV": {"r²SCAN": 0.83}}], "lowest_route_in_any_direction": {"hops_in_a_repeat": 7, "repeat_A": 2.53, "highest_hop": 2, "migration_barrier_eV": {"r²SCAN": 0.83, "PBEsol": 0.84, "RPBE": 0.71}}}, {"defect": "In as an interstitial, or on a site beside an interstitial Cu atom", "not_calculated": "The learned potential put this defect's forms, and any routes that it found, over 1 eV above another's."}], "at_the_boundary": [{"defect": "In on a site", "searched": {"PET-MAD": {"starts": 15, "forms": 3}, "r²SCAN": {"forms": 3}}, "forms": [{"form": "A", "In": {"height_A": 0.0, "neighbours_A": {"Cu": [2.6, 2.6, 2.6, 2.6, 2.6, 2.6, 2.62, 2.62, 2.63, 2.63, 2.63, 2.63]}, "next_atom_beyond_those_A": 3.57, "Voronoi_volume_A3": 12.6, "from_the_nearest_Cu_site_A": 0.02, "Bader_charge_e": 0.42}, "over_the_lowest_form_eV": {"r²SCAN": 0.0}}, {"form": "B", "In": {"height_A": 2.06, "neighbours_A": {"Cu": [2.6, 2.6, 2.6, 2.6, 2.6, 2.61, 2.62, 2.62, 2.62, 2.62, 2.62, 2.62]}, "next_atom_beyond_those_A": 3.57, "Voronoi_volume_A3": 12.6, "from_the_nearest_Cu_site_A": 0.01, "Bader_charge_e": 0.42}, "over_the_lowest_form_eV": {"r²SCAN": 0.02}}, {"form": "C", "In": {"height_A": 4.12, "neighbours_A": {"Cu": [2.6, 2.6, 2.6, 2.6, 2.6, 2.6, 2.62, 2.62, 2.62, 2.62, 2.62, 2.62]}, "next_atom_beyond_those_A": 3.57, "Voronoi_volume_A3": 12.6, "from_the_nearest_Cu_site_A": 0.01, "Bader_charge_e": 0.42}, "over_the_lowest_form_eV": {"r²SCAN": 0.05}}], "lowest_form_over_the_lowest_state_of_In_here_eV": {"r²SCAN": 0.0, "PBEsol": 0.0, "RPBE": 0.0}}, {"defect": "In in place of Cu, with one Cu vacancy", "searched": {"PET-MAD": {"starts": 59, "forms": 27, "paths": 89}, "r²SCAN": {"forms": 9, "paths": 3, "further_tops_looked_at": 11}}, "forms": [{"form": "A", "In": {"height_A": 0.0, "neighbours_A": {"Cu": [2.55, 2.55, 2.57, 2.57, 2.61, 2.61, 2.68, 2.69, 2.69, 2.69, 2.74]}, "next_atom_beyond_those_A": 3.4, "Voronoi_volume_A3": 14.0, "from_the_nearest_Cu_site_A": 0.18, "Bader_charge_e": 0.43}, "emptiest_Cu_site_before_it_was_emptied": {"height_A": 0.0, "neighbours_A": {"Cu": [2.53, 2.53, 2.53, 2.53, 2.53, 2.53, 2.53, 2.53, 2.53, 2.53, 2.53, 2.53]}, "next_atom_beyond_those_A": 3.58, "Voronoi_volume_A3": 11.4}, "nearest_atom_to_that_site_now_A": 2.35, "In_to_that_A": 2.35, "over_the_lowest_form_eV": {"r²SCAN": 0.0}}, {"form": "B", "In": {"height_A": 1.86, "neighbours_A": {"Cu": [2.55, 2.55, 2.56, 2.56, 2.6, 2.6, 2.67, 2.68, 2.71, 2.71, 2.77]}, "next_atom_beyond_those_A": 3.36, "Voronoi_volume_A3": 14.1, "from_the_nearest_Cu_site_A": 0.25, "Bader_charge_e": 0.44}, "emptiest_Cu_site_before_it_was_emptied": {"height_A": 0.0, "neighbours_A": {"Cu": [2.53, 2.53, 2.53, 2.53, 2.53, 2.53, 2.53, 2.53, 2.53, 2.53, 2.53, 2.53]}, "next_atom_beyond_those_A": 3.58, "Voronoi_volume_A3": 11.4}, "nearest_atom_to_that_site_now_A": 2.28, "In_to_that_A": 2.28, "over_the_lowest_form_eV": {"r²SCAN": 0.02}}, {"form": "C", "In": {"height_A": 0.0, "neighbours_A": {"Cu": [2.6, 2.6, 2.62, 2.62, 2.62, 2.62, 2.62, 2.62, 2.62, 2.62, 2.62, 2.62]}, "next_atom_beyond_those_A": 3.56, "Voronoi_volume_A3": 12.7, "from_the_nearest_Cu_site_A": 0.02, "Bader_charge_e": 0.42}, "emptiest_Cu_site_before_it_was_emptied": {"height_A": 0.0, "neighbours_A": {"Cu": [2.53, 2.53, 2.53, 2.53, 2.53, 2.53, 2.53, 2.53, 2.53, 2.53, 2.53, 2.53]}, "next_atom_beyond_those_A": 3.58, "Voronoi_volume_A3": 11.4}, "nearest_atom_to_that_site_now_A": 2.43, "In_to_that_A": 4.37, "over_the_lowest_form_eV": {"r²SCAN": 0.29}}], "lowest_form_over_the_lowest_state_of_In_here_eV": {"r²SCAN": 0.86, "PBEsol": 0.95, "RPBE": 0.74}, "main_hops": [{"hop": 1, "between_forms": ["A", "A"], "atoms_that_move_A": [["In", 2.16]], "In_at_the_top": {"height_A": 0.0, "neighbours_A": {"Cu": [2.41, 2.46, 2.47, 2.47, 2.77, 2.77, 2.77, 2.78]}, "next_atom_beyond_those_A": 3.27, "Voronoi_volume_A3": 15.5, "Bader_charge_e": 0.5}, "top_over_its_two_ends_eV": {"r²SCAN": [0.49, 0.49]}, "top_over_the_lowest_form_eV": {"r²SCAN": 0.49}}, {"hop": 2, "between_forms": ["A", "one that isn't listed"], "atoms_that_move_A": [["Cu", 2.35]], "Cu_at_the_top": {"height_A": 0.0, "neighbours_A": {"Cu": [2.27, 2.36, 2.36, 2.37, 2.65, 2.65, 2.7, 2.7]}, "next_atom_beyond_those_A": 3.22, "Voronoi_volume_A3": 14.3, "Bader_charge_e": 0.06}, "top_over_the_lowest_form_eV": {"r²SCAN": 0.8}}, {"hop": 3, "between_forms": ["C", "A"], "atoms_that_move_A": [["Cu", 2.42]], "Cu_at_the_top": {"height_A": 0.0, "neighbours_A": {"Cu": [2.28, 2.37, 2.37, 2.37]}, "next_atom_beyond_those_A": 2.69, "Voronoi_volume_A3": 14.4, "Bader_charge_e": 0.06}, "top_over_its_two_ends_eV": {"r²SCAN": [0.52, 0.81]}, "top_over_the_lowest_form_eV": {"r²SCAN": 0.81}}], "lowest_route_along_[1-10]": {"hops_in_a_repeat": 10, "repeat_A": {"[1-10]": 1.26, "[11-2]": 2.19}, "highest_hop": 3, "migration_barrier_eV": {"r²SCAN": 0.81, "PBEsol": 0.82, "RPBE": 0.69}}, "lowest_route_along_[11-2]": {"hops_in_a_repeat": 10, "repeat_A": {"[1-10]": 1.26, "[11-2]": 2.19}, "highest_hop": 3, "migration_barrier_eV": {"r²SCAN": 0.81, "PBEsol": 0.82, "RPBE": 0.69}}}, {"defect": "In as an interstitial, or on a site beside an interstitial Cu atom", "not_calculated": "The learned potential put this defect's forms, and any routes that it found, over 1 eV above another's."}], "result": {"in the perfect crystal": {"carried_in_r²SCAN_by": "In in place of Cu, with one Cu vacancy", "activation_energy_eV": {"r²SCAN": 1.69, "PBEsol": 1.79, "RPBE": 1.46}}, "along [1-10]": {"carried_in_r²SCAN_by": "In in place of Cu, with one Cu vacancy", "activation_energy_eV": {"r²SCAN": 1.67, "PBEsol": 1.77, "RPBE": 1.43}}, "along [11-2]": {"carried_in_r²SCAN_by": "In in place of Cu, with one Cu vacancy", "activation_energy_eV": {"r²SCAN": 1.67, "PBEsol": 1.77, "RPBE": 1.43}}, "segregation_energy_eV_negative_if_bound": {"r²SCAN": 0.01, "PBEsol": 0.0, "RPBE": 0.01}, "easiest_top_over_the_lowest_state_in_the_perfect_crystal_eV": {"r²SCAN": 1.68, "PBEsol": 1.78, "RPBE": 1.45}, "easiest_direction_less_the_perfect_crystal_eV": {"r²SCAN": -0.03, "PBEsol": -0.02, "RPBE": -0.03}, "agreement": "In r²SCAN, PBEsol and RPBE the difference is within 0.05 eV of zero.", "with_the_segregation_energy_counted": {"about": "That difference plus the segregation energy is the change in the activation energy of the flux of In, while it's dilute and in equilibrium with the perfect crystal. A strongly bound one soon fills its sites, and then gains less.", "easiest_direction_less_the_perfect_crystal_eV": {"r²SCAN": -0.02, "PBEsol": -0.02, "RPBE": -0.02}, "agreement": "In r²SCAN, PBEsol and RPBE the difference is within 0.05 eV of zero."}, "log10_rates": {"about": "The common logarithm of (kT/h) exp(−E/kT), per second, with that activation energy as E. The prefactor is assumed, and entropies and correlation are left out, so it may be off by a few powers of ten.", "at_100_C": {"easiest direction": {"r²SCAN": -9.7, "PBEsol": -11.0, "RPBE": -6.4, "spread": 4.6}, "perfect crystal": {"r²SCAN": -9.9, "PBEsol": -11.3, "RPBE": -6.8, "spread": 4.5}}, "at_400_C": {"easiest direction": {"r²SCAN": 0.6, "PBEsol": -0.1, "RPBE": 2.4, "spread": 2.5}, "perfect crystal": {"r²SCAN": 0.5, "PBEsol": -0.3, "RPBE": 2.2, "spread": 2.5}}}}, "structures": {"of": "In in place of Cu, with one Cu vacancy, at the boundary, relaxed in r²SCAN", "cell_A": [[7.5851, -4.3793, 0.0], [7.5851, 4.3793, 0.0], [0.0, 0.0, 24.7719]], "boundary_at_z_A": 12.39, "symbols": "Cu Cu Cu Cu Cu Cu Cu Cu Cu Cu Cu Cu Cu Cu Cu Cu Cu Cu Cu Cu Cu Cu Cu Cu Cu Cu Cu Cu Cu Cu Cu Cu Cu Cu Cu Cu Cu Cu Cu Cu Cu Cu Cu Cu Cu Cu Cu Cu Cu Cu Cu Cu Cu Cu Cu Cu Cu Cu Cu Cu Cu Cu Cu Cu Cu Cu Cu Cu Cu Cu Cu Cu Cu Cu Cu Cu Cu Cu Cu Cu Cu Cu Cu Cu Cu Cu Cu Cu Cu Cu Cu Cu Cu Cu Cu Cu Cu Cu Cu Cu Cu Cu Cu Cu Cu Cu Cu Cu Cu Cu Cu Cu Cu Cu Cu Cu Cu Cu Cu Cu Cu Cu Cu Cu Cu Cu Cu Cu Cu Cu Cu Cu Cu Cu Cu Cu Cu Cu Cu Cu Cu Cu In", "lowest_form_A": [[1.26, 0.0, 0.0], [3.79, -0.0, 0.0], [5.06, 2.19, 0.0], [5.06, -2.19, 0.0], [6.32, -0.0, 0.0], [7.58, 2.19, 0.0], [7.58, -2.19, 0.0], [8.85, 0.0, 0.0], [10.11, 2.19, 0.0], [10.11, -2.19, 0.0], [11.38, -0.0, 0.0], [13.91, -0.0, 0.0], [1.26, 1.46, 2.06], [2.53, 0.73, 4.12], [1.26, 0.0, 6.17], [1.25, 1.46, 8.21], [2.56, 0.78, 10.21], [2.56, 0.78, 14.56], [1.25, 1.46, 16.56], [1.26, 0.0, 18.6], [2.52, 0.73, 20.66], [1.26, 1.46, 22.71], [3.79, 1.46, 2.06], [5.05, 0.73, 4.12], [3.79, 0.0, 6.18], [3.81, 1.48, 8.22], [5.04, 0.74, 10.33], [5.04, 0.74, 14.44], [3.81, 1.48, 16.55], [3.79, 0.0, 18.59], [5.05, 0.73, 20.65], [3.79, 1.46, 22.71], [5.06, 3.65, 2.06], [6.32, 2.92, 4.12], [5.06, 2.2, 6.18], [5.06, 3.67, 8.25], [6.31, 2.92, 10.32], [5.04, 2.17, 12.39], [6.31, 2.92, 14.46], [5.06, 3.67, 16.53], [5.06, 2.2, 18.59], [6.32, 2.92, 20.66], [5.05, 3.65, 22.71], [5.05, -0.73, 2.06], [6.31, -1.46, 4.12], [5.05, -2.18, 6.19], [5.04, -0.72, 8.26], [6.29, -1.45, 10.32], [5.03, -2.16, 12.39], [6.29, -1.45, 14.46], [5.04, -0.72, 16.51], [5.05, -2.18, 18.58], [6.31, -1.46, 20.65], [5.05, -0.73, 22.71], [6.32, 1.46, 2.06], [7.58, 0.73, 4.12], [6.31, 0.0, 6.19], [6.32, 1.46, 8.25], [7.56, 0.72, 10.31], [6.26, 0.0, 12.39], [7.56, 0.71, 14.46], [6.32, 1.46, 16.52], [6.31, 0.0, 18.58], [7.58, 0.73, 20.65], [6.32, 1.46, 22.71], [7.58, 3.65, 2.06], [8.85, 2.92, 4.12], [7.58, 2.19, 6.18], [7.58, 3.65, 8.23], [8.84, 2.88, 10.25], [7.54, 2.15, 12.39], [8.84, 2.88, 14.52], [7.58, 3.65, 16.54], [7.58, 2.19, 18.6], [8.85, 2.92, 20.66], [7.58, 3.65, 22.71], [7.58, -0.73, 2.06], [8.85, -1.46, 4.12], [7.58, -2.19, 6.17], [7.58, -0.74, 8.25], [8.84, -1.46, 10.31], [7.54, -2.15, 12.39], [8.84, -1.46, 14.47], [7.58, -0.74, 16.53], [7.58, -2.19, 18.6], [8.85, -1.46, 20.66], [7.58, -0.73, 22.71], [8.85, 1.46, 2.06], [10.11, 0.73, 4.12], [8.84, -0.01, 6.18], [8.84, 1.44, 8.23], [10.1, 0.71, 10.3], [8.81, -0.01, 12.39], [10.1, 0.71, 14.47], [8.84, 1.44, 16.54], [8.84, -0.01, 18.6], [10.11, 0.73, 20.65], [8.85, 1.46, 22.71], [10.11, 3.65, 2.06], [11.37, 2.92, 4.12], [10.11, 2.19, 6.18], [10.11, 3.65, 8.23], [11.35, 2.95, 10.35], [10.13, 2.07, 12.38], [11.35, 2.95, 14.43], [10.11, 3.65, 16.55], [10.11, 2.19, 18.59], [11.37, 2.92, 20.65], [10.11, 3.65, 22.71], [10.11, -0.73, 2.06], [11.38, -1.46, 4.12], [10.11, -2.19, 6.17], [10.11, -0.74, 8.24], [11.39, -1.45, 10.3], [10.15, -2.09, 12.39], [11.39, -1.45, 14.47], [10.11, -0.74, 16.53], [10.11, -2.19, 18.6], [11.38, -1.46, 20.65], [10.11, -0.73, 22.71], [11.38, 1.46, 2.06], [12.64, 0.73, 4.12], [11.37, 0.0, 6.19], [11.36, 1.47, 8.26], [12.63, 0.75, 10.31], [11.4, -0.0, 12.39], [12.63, 0.76, 14.46], [11.36, 1.47, 16.52], [11.37, 0.0, 18.59], [12.64, 0.73, 20.65], [11.37, 1.46, 22.71], [13.9, 1.46, 2.06], [15.17, 0.73, 4.12], [13.9, 0.01, 6.17], [13.89, 1.47, 8.24], [15.14, 0.74, 10.26], [13.88, 0.01, 12.39], [15.14, 0.74, 14.51], [13.89, 1.47, 16.54], [13.9, 0.01, 18.6], [15.17, 0.73, 20.66], [13.9, 1.46, 22.71], [1.45, -0.0, 12.39]], "top_of_the_easiest_route_A": [[1.26, 0.0, 0.0], [3.79, 0.0, 0.0], [5.06, 2.19, 0.0], [5.06, -2.19, 0.0], [6.32, 0.0, 0.0], [7.58, 2.19, 0.0], [7.58, -2.19, 0.0], [8.85, 0.0, 0.0], [10.11, 2.19, 0.0], [10.11, -2.19, 0.0], [11.38, 0.0, 0.0], [13.91, 0.0, 0.0], [1.26, 1.46, 2.06], [2.52, 0.74, 4.12], [1.25, 0.0, 6.17], [1.25, 1.47, 8.22], [2.58, 0.8, 10.24], [2.58, 0.8, 14.53], [1.25, 1.46, 16.55], [1.25, 0.0, 18.6], [2.52, 0.74, 20.66], [1.26, 1.46, 22.71], [3.79, 1.46, 2.06], [5.05, 0.74, 4.12], [3.78, 0.01, 6.17], [3.8, 1.48, 8.22], [5.09, 0.72, 10.23], [4.22, 1.18, 12.39], [5.09, 0.72, 14.54], [3.8, 1.48, 16.56], [3.78, 0.01, 18.6], [5.05, 0.74, 20.65], [3.79, 1.46, 22.71], [5.05, 3.65, 2.06], [6.32, 2.92, 4.12], [5.05, 2.2, 6.18], [5.04, 3.66, 8.26], [6.28, 2.93, 10.32], [6.28, 2.93, 14.45], [5.04, 3.66, 16.51], [5.05, 2.2, 18.6], [6.32, 2.92, 20.66], [5.05, 3.65, 22.71], [5.05, -0.73, 2.06], [6.31, -1.46, 4.12], [5.04, -2.19, 6.18], [5.03, -0.73, 8.23], [6.27, -1.45, 10.3], [4.99, -2.15, 12.39], [6.27, -1.45, 14.48], [5.04, -0.73, 16.55], [5.04, -2.19, 18.59], [6.31, -1.46, 20.65], [5.05, -0.73, 22.71], [6.32, 1.46, 2.06], [7.58, 0.73, 4.12], [6.31, 0.0, 6.18], [6.33, 1.48, 8.22], [7.56, 0.74, 10.3], [6.28, -0.0, 12.39], [7.56, 0.74, 14.48], [6.33, 1.48, 16.55], [6.31, 0.0, 18.6], [7.58, 0.73, 20.65], [6.32, 1.46, 22.71], [7.58, 3.65, 2.06], [8.85, 2.92, 4.11], [7.58, 2.19, 6.17], [7.57, 3.65, 8.23], [8.83, 2.88, 10.26], [7.45, 2.18, 12.39], [8.83, 2.88, 14.51], [7.57, 3.65, 16.54], [7.58, 2.19, 18.6], [8.84, 2.92, 20.66], [7.58, 3.65, 22.71], [7.58, -0.73, 2.06], [8.84, -1.46, 4.12], [7.57, -2.19, 6.17], [7.56, -0.73, 8.23], [8.79, -1.44, 10.28], [7.46, -2.15, 12.39], [8.79, -1.44, 14.49], [7.56, -0.73, 16.54], [7.57, -2.19, 18.6], [8.84, -1.46, 20.66], [7.58, -0.73, 22.71], [8.85, 1.46, 2.06], [10.11, 0.73, 4.12], [8.84, -0.0, 6.18], [8.84, 1.45, 8.23], [10.1, 0.71, 10.31], [8.74, 0.09, 12.39], [10.1, 0.71, 14.46], [8.84, 1.45, 16.54], [8.84, -0.0, 18.59], [10.11, 0.73, 20.65], [8.85, 1.46, 22.71], [10.11, 3.65, 2.06], [11.37, 2.92, 4.12], [10.11, 2.19, 6.18], [10.1, 3.66, 8.24], [11.34, 2.96, 10.34], [10.11, 2.1, 12.39], [11.34, 2.96, 14.43], [10.1, 3.66, 16.54], [10.1, 2.19, 18.59], [11.37, 2.92, 20.65], [10.11, 3.65, 22.71], [10.11, -0.73, 2.06], [11.37, -1.45, 4.12], [10.1, -2.18, 6.18], [10.11, -0.74, 8.26], [11.39, -1.47, 10.36], [9.91, -1.94, 12.38], [11.39, -1.47, 14.41], [10.11, -0.74, 16.52], [10.1, -2.18, 18.6], [11.37, -1.45, 20.65], [10.11, -0.73, 22.71], [11.37, 1.46, 2.06], [12.63, 0.73, 4.12], [11.37, 0.0, 6.2], [11.36, 1.47, 8.26], [12.61, 0.75, 10.32], [11.37, -0.0, 12.39], [12.61, 0.75, 14.45], [11.36, 1.47, 16.51], [11.37, 0.0, 18.58], [12.63, 0.73, 20.65], [11.37, 1.46, 22.71], [13.9, 1.46, 2.06], [15.16, 0.73, 4.12], [13.9, 0.0, 6.18], [13.88, 1.47, 8.23], [15.13, 0.74, 10.27], [13.82, 0.0, 12.39], [15.13, 0.74, 14.5], [13.88, 1.47, 16.54], [13.9, 0.0, 18.59], [15.16, 0.73, 20.66], [13.9, 1.46, 22.71], [1.41, 0.02, 12.39]]}, "run_times": ["search for forms and paths on the learned potential PET-MAD, 14 runs (107 to 144 atoms): 2 to 5,518 s each on 8 vCPUs (AMD EPYC, Intel Xeon).", "search for forms and paths on the learned potential PET-MAD, 2 runs (143 to 145 atoms): 320 to 7,495 s each on 16 vCPUs (AMD EPYC, Intel Xeon).", "force constants on the learned potential PET-MAD, from which DFT's optimiser starts, 8 runs (143 to 144 atoms): 59 to 99 s each on 8 vCPUs (AMD EPYC).", "r²SCAN relaxations of forms, paths and saddles in the DFT code, 10 runs (143 to 144 atoms): 9 to 103 s each on one H100.", "r²SCAN single point, with a search for lower electronic states, in the DFT code, 10 runs (107 to 144 atoms): 34 to 66 s each on one H100.", "PBEsol stresses of the perfect crystal, for its lattice, in the DFT code (1 atoms): 4 s on 16 vCPUs (AMD EPYC).", "PBEsol single point, with a search for lower electronic states, in the DFT code, 6 runs (143 to 144 atoms): 23 to 36 s each on one H100.", "RPBE stresses of the perfect crystal, for its lattice, in the DFT code (1 atoms): 5 s on 16 vCPUs (AMD EPYC).", "RPBE single point, with a search for lower electronic states, in the DFT code, 6 runs (143 to 144 atoms): 24 to 33 s each on one H100.", "r²SCAN single point, with a search for lower electronic states, in the DFT code, 2 runs (108 to 144 atoms): 371 to 880 s each on 16 vCPUs (AMD EPYC).", "PBEsol single point, with a search for lower electronic states, in the DFT code (144 atoms): 567 s on 16 vCPUs (AMD EPYC).", "RPBE single point, with a search for lower electronic states, in the DFT code (144 atoms): 441 s on 16 vCPUs (AMD EPYC).", "r²SCAN relaxations of forms, paths and saddles in the DFT code, 5 runs (107 to 108 atoms): 109 to 259 s each on 8 vCPUs (AMD EPYC).", "r²SCAN single point, with a search for lower electronic states, in the DFT code, 4 runs (107 to 108 atoms): 30 to 35 s each on one H200.", "PBEsol single point, with a search for lower electronic states, in the DFT code, 4 runs (107 to 108 atoms): 311 to 441 s each on 8 vCPUs (AMD EPYC).", "RPBE single point, with a search for lower electronic states, in the DFT code, 4 runs (107 to 108 atoms): 323 to 346 s each on 8 vCPUs (AMD EPYC)."]}